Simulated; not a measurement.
{"subject": "Diffusion of Al along the coincidence interface of Ru(0001) with N-terminated TiN(111)", "series": ["Solutes and the host's own atoms diffusing along the coincidence interface of Ru(0001) with N-terminated TiN(111), in which the moving element changes", "Diffusion of Al along interfaces of Ru (hcp), in which the liner or cap changes"], "method": "Plane-wave PAW r²SCAN, at a cutoff of 510 eV, with no spin–orbit coupling, zero-point energy, tunnelling or entropy. The periodic cell has 187 sites and one defect, 10.8 Å from its images. Its size is fixed, as are the atoms at its second interface, 12.3 Å away through the Ru and 8.9 Å on the other side. The perfect crystal's cell has 96 sites, and meshes that are about as dense. A learned potential proposed the defect's forms and the hops between them, some of several atoms at once, from 4.5 Å into the Ru, where heights are negative, to 1.0 Å beyond the interface. The guest wasn't tried on the sites of the TiN or inside that, where it may lie lower. An optimiser of ours then relaxed on r²SCAN's forces the forms that might be lowest, and the forms and saddles of the lowest routes, aiming at 0.03 eV/Å, on 4 k-points and with a Gaussian smearing of 0.25 eV. Those runs had no spin. Hops in which atoms pass from site to site in a ring round the cell were left out. Each relaxed hop was traced from end to end, in steps that move no atom by more than about 1 Å, so a short one may have no points but its ends and its top. No frequencies were calculated. Each energy is a single point on 27 k-points, with a search for lower electronic states, extrapolated from a smearing of 0.15 eV. There the program solves a few k-points and interpolates to the rest, and the search's trials take a coarser mesh. The other methods are such single points on r²SCAN's deciding structures, on 27 k-points, scaled to their own volume of Ru: PBEsol (480 eV, lengths × 0.9954) and RPBE (480 eV, lengths × 1.0116). Lengths, charges and moments are r²SCAN's. A route is a chain of hops that carries Al on without end, at least partly along the named direction, and its migration barrier is its highest point over that defect's lowest form. A guest and its vacancy or extra atom travel together, within about half the cell's width, so routes on which they part are left out. Each activation energy counts from the lowest state in its own cell, so where the interface binds the mover it can have a higher one than the crystal and still carry more. An activation energy adds the cost of forming that defect from the lowest state of Al in the same cell, with the host's atoms taken from or given to the perfect crystal.", "known_errors": "In random cases without a gap, a second search, twice as hard and on another potential, changed the easiest direction's value by 0.03 eV on average (2% of the mean value), and by over 0.1 eV in 4 of 32, and the other direction's by 0.02 eV on average (1% of the mean value), and by over 0.1 eV in 3 of 32. In tests, mostly of metals' grain boundaries, a new search in a cell of about twice the area changed the easiest direction's value by 0.15 eV on average (8% of the mean value), and by over 0.1 eV in 7 of 12, and the other direction's by 0.13 eV on average (6% of the mean value), and by over 0.1 eV in 3 of 11. One ordered boundary or interface at 0 K isn't a real one, which is more disordered and has many routes.", "lab_check": "This sort missed its lab check, of activation energies along wires' interfaces. Differences between liners or caps were off by 0.39 eV, or 128% of their measured size. Real liners and caps are often amorphous, and ours are crystals.", "clean_interface": {"method": "r²SCAN", "surface_cells_of_wire_and_partner": [16, 13], "angle_between_their_shortest_lattice_vectors_deg": 13.9, "wire_strain_percent": 0, "partner_principal_strains_percent": [0.3, 0.3], "wire_thickness_A": 12.3, "partner_thickness_A": 8.9, "wire_atoms_in_a_full_layer": 16, "wire_atoms_added_at_the_interface": 0, "wires_outer_layers": [{"atoms": 16, "spacing_from_the_partners_first_layer_A": 1.81}], "pairs_across_the_interface": {"Ru-N": {"shortest_A": 2.0, "within_2.6_A": {"pairs_per_nm2": 23.7, "mean_A": 2.21}}, "Ru-Ti": {"shortest_A": 2.84, "within_3.67_A": {"pairs_per_nm2": 36.5, "mean_A": 3.27}}}, "work_of_separation_J_m2": 2.63, "work_of_parting_one_layer_within_the_wire_J_m2": 5.77, "found_by": "learned potentials' searches over translations and the number of the wire's atoms, with the lowest forms relaxed in r²SCAN. The orientation and termination were chosen, and the interface was kept sharp."}, "in_the_perfect_crystal": [{"defect": "Al on a site", "searched": {"PET-MAD": {"starts": 5, "forms": 1}, "r²SCAN": {"forms": 1}}, "forms": [{"form": "A", "Al": {"neighbours_A": {"Ru": [2.66, 2.66, 2.67, 2.67, 2.67, 2.67, 2.72, 2.72, 2.72, 2.72, 2.72, 2.72]}, "next_atom_beyond_those_A": 3.78, "Voronoi_volume_A3": 13.8, "from_the_nearest_Ru_site_A": 0.0, "Bader_charge_e": 2.05}, "over_the_lowest_form_eV": {"r²SCAN": 0.0}}], "lowest_form_over_the_lowest_state_of_Al_here_eV": {"r²SCAN": 0.0, "PBEsol": 0.0, "RPBE": 0.0}}, {"defect": "Al in place of Ru, with one Ru vacancy", "searched": {"PET-MAD": {"starts": 40, "forms": 11, "paths": 29}, "r²SCAN": {"forms": 8, "paths": 3, "further_tops_looked_at": 2}}, "forms": [{"form": "A", "Al": {"neighbours_A": {"Ru": [2.63, 2.63, 2.67, 2.67, 2.69, 2.71, 2.71, 2.71, 2.71, 2.75, 2.76]}, "next_atom_beyond_those_A": 3.73, "Voronoi_volume_A3": 15.0, "from_the_nearest_Ru_site_A": 0.06, "Bader_charge_e": 1.97}, "emptiest_Ru_site_before_it_was_emptied": {"neighbours_A": {"Ru": [2.64, 2.64, 2.64, 2.64, 2.64, 2.64, 2.7, 2.7, 2.7, 2.7, 2.7, 2.7]}, "next_atom_beyond_those_A": 3.78, "Voronoi_volume_A3": 13.5}, "nearest_atom_to_that_site_now_A": 2.58, "Al_to_that_A": 2.58, "over_the_lowest_form_eV": {"r²SCAN": 0.0}}, {"form": "B", "Al": {"neighbours_A": {"Ru": [2.65, 2.65, 2.65, 2.65, 2.68, 2.68, 2.68, 2.73, 2.73, 2.75, 2.79]}, "next_atom_beyond_those_A": 3.73, "Voronoi_volume_A3": 15.0, "from_the_nearest_Ru_site_A": 0.04, "Bader_charge_e": 1.96}, "emptiest_Ru_site_before_it_was_emptied": {"neighbours_A": {"Ru": [2.64, 2.64, 2.64, 2.64, 2.64, 2.64, 2.7, 2.7, 2.7, 2.7, 2.7, 2.7]}, "next_atom_beyond_those_A": 3.78, "Voronoi_volume_A3": 13.5}, "nearest_atom_to_that_site_now_A": 2.61, "Al_to_that_A": 2.66, "over_the_lowest_form_eV": {"r²SCAN": 0.08}}], "lowest_form_over_the_lowest_state_of_Al_here_eV": {"r²SCAN": 2.63, "PBEsol": 2.81, "RPBE": 2.46}, "main_hops": [{"hop": 1, "between_forms": ["B", "B"], "atoms_that_move_A": [["Al", 2.62]], "Al_at_the_top": {"neighbours_A": {"Ru": [2.37, 2.44, 2.44, 2.53, 2.86, 2.86, 2.86, 2.86]}, "next_atom_beyond_those_A": 3.48, "Voronoi_volume_A3": 16.9, "Bader_charge_e": 2.01}, "top_over_its_two_ends_eV": {"r²SCAN": [0.86, 0.86]}, "top_over_the_lowest_form_eV": {"r²SCAN": 0.94}}, {"hop": 2, "between_forms": ["B", "B"], "atoms_that_move_A": [["Ru", 2.73]], "Ru_at_the_top": {"neighbours_A": {"Al": [2.4], "Ru": [2.45, 2.45, 2.56, 2.8, 2.8, 2.8, 2.81]}, "next_atom_beyond_those_A": 3.44, "Voronoi_volume_A3": 16.8, "Bader_charge_e": -0.34}, "top_over_its_two_ends_eV": {"r²SCAN": [2.04, 2.04]}, "top_over_the_lowest_form_eV": {"r²SCAN": 2.12}}, {"hop": 3, "between_forms": ["A", "B"], "atoms_that_move_A": [["Ru", 2.63]], "Ru_at_the_top": {"neighbours_A": {"Ru": [2.42, 2.47, 2.47], "Al": [2.46]}, "next_atom_beyond_those_A": 2.91, "Voronoi_volume_A3": 17.3, "Bader_charge_e": -0.31}, "top_over_its_two_ends_eV": {"r²SCAN": [2.12, 2.04]}, "top_over_the_lowest_form_eV": {"r²SCAN": 2.12}}], "lowest_route_in_any_direction": {"hops_in_a_repeat": 5, "repeat_A": 2.7, "highest_hop": 3, "migration_barrier_eV": {"r²SCAN": 2.12, "PBEsol": 2.23, "RPBE": 1.97}}}, {"defect": "Al as an interstitial, or on a site beside an interstitial Ru atom", "not_calculated": "The learned potential put this defect's forms, and any routes that it found, over 1 eV above another's."}], "at_the_interface": [{"defect": "Al on a site", "searched": {"PET-MAD": {"starts": 28, "forms": 12}, "r²SCAN": {"forms": 3}}, "forms": [{"form": "A", "Al": {"height_A": -0.66, "neighbours_A": {"N": [2.06, 2.09]}, "next_atom_beyond_those_A": 2.66, "Voronoi_volume_A3": 12.5, "from_the_nearest_Ru_site_A": 0.17, "Bader_charge_e": 2.15}, "over_the_lowest_form_eV": {"r²SCAN": 0.0}}], "lowest_form_over_the_lowest_state_of_Al_here_eV": {"r²SCAN": 0.0, "PBEsol": 0.0, "RPBE": 0.0}}, {"defect": "Al in place of Ru, with one Ru vacancy", "searched": {"PET-MAD": {"starts": 288, "forms": 261, "paths": 198}, "r²SCAN": {"forms": 18, "paths": 12, "further_tops_looked_at": 3}}, "forms": [{"form": "A", "Al": {"height_A": -0.67, "neighbours_A": {"N": [2.05, 2.07]}, "next_atom_beyond_those_A": 2.66, "Voronoi_volume_A3": 13.2, "from_the_nearest_Ru_site_A": 0.17, "Bader_charge_e": 2.1}, "emptiest_Ru_site_before_it_was_emptied": {"height_A": -0.82, "neighbours_A": {"N": [2.2, 2.25]}, "next_atom_beyond_those_A": 2.6, "Voronoi_volume_A3": 12.6}, "nearest_atom_to_that_site_now_A": 2.29, "Al_to_that_A": 2.72, "over_the_lowest_form_eV": {"r²SCAN": 0.0}}, {"form": "B", "Al": {"height_A": -0.54, "neighbours_A": {"N": [2.08, 2.09, 2.25]}, "next_atom_beyond_those_A": 2.63, "Voronoi_volume_A3": 12.0, "from_the_nearest_Ru_site_A": 0.34, "Bader_charge_e": 2.19}, "emptiest_Ru_site_before_it_was_emptied": {"height_A": -0.82, "neighbours_A": {"N": [2.2, 2.25]}, "next_atom_beyond_those_A": 2.6, "Voronoi_volume_A3": 12.6}, "nearest_atom_to_that_site_now_A": 2.28, "Al_to_that_A": 4.66, "over_the_lowest_form_eV": {"r²SCAN": 0.01}}, {"form": "C", "Al": {"height_A": -0.62, "neighbours_A": {"N": [1.98, 2.06]}, "next_atom_beyond_those_A": 2.64, "Voronoi_volume_A3": 13.4, "from_the_nearest_Ru_site_A": 0.42, "Bader_charge_e": 2.12}, "emptiest_Ru_site_before_it_was_emptied": {"height_A": -0.88, "neighbours_A": {"N": [2.43, 2.43, 2.43], "Ru": [2.6, 2.6, 2.6, 2.66, 2.66, 2.66, 2.74, 2.74, 2.74], "Ti": [2.84]}, "next_atom_beyond_those_A": 3.78, "Voronoi_volume_A3": 12.4}, "nearest_atom_to_that_site_now_A": 2.41, "Al_to_that_A": 2.46, "over_the_lowest_form_eV": {"r²SCAN": 0.28}}, {"form": "D", "Al": {"height_A": -0.82, "neighbours_A": {"N": [1.92]}, "next_atom_beyond_those_A": 2.5, "Voronoi_volume_A3": 13.6, "from_the_nearest_Ru_site_A": 0.13, "Bader_charge_e": 2.12}, "emptiest_Ru_site_before_it_was_emptied": {"height_A": -0.93, "neighbours_A": {"N": [2.1]}, "next_atom_beyond_those_A": 2.55, "Voronoi_volume_A3": 12.7}, "nearest_atom_to_that_site_now_A": 2.09, "Al_to_that_A": 2.61, "over_the_lowest_form_eV": {"r²SCAN": 0.45}}, {"form": "E", "Al": {"height_A": -0.55, "neighbours_A": {"N": [2.08, 2.13, 2.13]}, "next_atom_beyond_those_A": 2.62, "Voronoi_volume_A3": 12.7, "from_the_nearest_Ru_site_A": 0.34, "Bader_charge_e": 2.15}, "emptiest_Ru_site_before_it_was_emptied": {"height_A": -0.91, "neighbours_A": {"N": [2.09]}, "next_atom_beyond_those_A": 2.56, "Voronoi_volume_A3": 12.6}, "nearest_atom_to_that_site_now_A": 2.1, "Al_to_that_A": 2.72, "over_the_lowest_form_eV": {"r²SCAN": 0.49}}], "lowest_form_over_the_lowest_state_of_Al_here_eV": {"r²SCAN": 0.77, "PBEsol": 1.07, "RPBE": 0.65}, "main_hops": [{"hop": 1, "between_forms": ["C", "E"], "atoms_that_move_A": [["Al", 2.4]], "Al_at_the_top": {"height_A": -0.73, "neighbours_A": {"N": [1.87]}, "next_atom_beyond_those_A": 2.47, "Voronoi_volume_A3": 14.9, "Bader_charge_e": 2.14}, "top_over_its_two_ends_eV": {"r²SCAN": [0.7, 0.5]}, "top_over_the_lowest_form_eV": {"r²SCAN": 0.98}}, {"hop": 2, "between_forms": ["one that isn't listed", "E"], "atoms_that_move_A": [["Ru", 2.73]], "Ru_at_the_top": {"height_A": -0.95, "neighbours_A": {"N": [1.98]}, "next_atom_beyond_those_A": 2.4, "Voronoi_volume_A3": 15.7, "Bader_charge_e": -0.1, "moment_muB": 0.88}, "top_over_the_lowest_form_eV": {"r²SCAN": 2.28}}, {"hop": 3, "between_forms": ["C", "D"], "atoms_that_move_A": [["Ru", 2.6]], "Ru_at_the_top": {"height_A": -0.96, "neighbours_A": {"N": [1.95]}, "next_atom_beyond_those_A": 2.39, "Voronoi_volume_A3": 15.8, "Bader_charge_e": 0.11, "moment_muB": 0.84}, "top_over_its_two_ends_eV": {"r²SCAN": [2.08, 1.91]}, "top_over_the_lowest_form_eV": {"r²SCAN": 2.36}}], "lowest_route_along_[2-1-10]": {"hops_in_a_repeat": 19, "repeat_A": {"[2-1-10]": 5.41, "[01-10]": 9.37}, "highest_hop": 3, "migration_barrier_eV": {"r²SCAN": 2.36, "PBEsol": 2.64, "RPBE": 2.19}}, "lowest_route_along_[01-10]": {"hops_in_a_repeat": 19, "repeat_A": {"[2-1-10]": 5.41, "[01-10]": 9.37}, "highest_hop": 3, "migration_barrier_eV": {"r²SCAN": 2.36, "PBEsol": 2.64, "RPBE": 2.19}}}, {"defect": "Al as an interstitial, or on a site beside an interstitial Ru atom", "not_calculated": "The learned potential put this defect's forms, and any routes that it found, over 1 eV above another's."}], "result": {"in the perfect crystal": {"carried_in_r²SCAN_by": "Al in place of Ru, with one Ru vacancy", "activation_energy_eV": {"r²SCAN": 4.75, "PBEsol": 5.04, "RPBE": 4.43}}, "along [2-1-10]": {"carried_in_r²SCAN_by": "Al in place of Ru, with one Ru vacancy", "activation_energy_eV": {"r²SCAN": 3.14, "PBEsol": 3.71, "RPBE": 2.83}}, "along [01-10]": {"carried_in_r²SCAN_by": "Al in place of Ru, with one Ru vacancy", "activation_energy_eV": {"r²SCAN": 3.14, "PBEsol": 3.71, "RPBE": 2.83}}, "segregation_energy_eV_negative_if_bound": {"r²SCAN": -0.86, "PBEsol": -1.0, "RPBE": -0.83}, "easiest_top_over_the_lowest_state_in_the_perfect_crystal_eV": {"r²SCAN": 2.28, "PBEsol": 2.71, "RPBE": 2.0}, "easiest_direction_less_the_perfect_crystal_eV": {"r²SCAN": -1.62, "PBEsol": -1.33, "RPBE": -1.6}, "agreement": "The methods agree on the sign. In r²SCAN, PBEsol and RPBE the activation energy is lower along the interface. They span 0.29 eV, or 18% of the largest.", "with_the_segregation_energy_counted": {"about": "That difference plus the segregation energy is the change in the activation energy of the flux of Al, while it's dilute and in equilibrium with the perfect crystal. A strongly bound one soon fills its sites, and then gains less.", "easiest_direction_less_the_perfect_crystal_eV": {"r²SCAN": -2.48, "PBEsol": -2.33, "RPBE": -2.43}, "agreement": "The methods agree on the sign. In r²SCAN, PBEsol and RPBE that flux has a lower activation energy along the interface. They span 0.15 eV, or 6% of the largest."}, "log10_rates": {"about": "The common logarithm of (kT/h) exp(−E/kT), per second, with that activation energy as E. The prefactor is assumed, and entropies and correlation are left out, so it may be off by a few powers of ten.", "at_100_C": {"easiest direction": {"r²SCAN": -29.5, "PBEsol": -37.2, "RPBE": -25.3, "spread": 11.9}, "perfect crystal": {"r²SCAN": -51.3, "PBEsol": -55.2, "RPBE": -46.9, "spread": 8.3}}, "at_400_C": {"easiest direction": {"r²SCAN": -10.4, "PBEsol": -14.6, "RPBE": -8.0, "spread": 6.6}, "perfect crystal": {"r²SCAN": -22.4, "PBEsol": -24.6, "RPBE": -20.0, "spread": 4.6}}}}, "structures": {"of": "Al in place of Ru, with one Ru vacancy, at the interface, relaxed in r²SCAN", "cell_A": [[10.8172, 0.0, 0.0], [-5.4086, 9.368, 0.0], [0.0, 0.0, 21.232]], "interface_at_z_A": 10.62, "symbols": "Ti Ti Ti Ti Ti Ti Ti Ti Ti Ti Ti Ti Ti N N N N N N N N N N N N N Ru Ru Ru Ru Ru Ru Ru Ru Ru Ru Ru Ru Ru Ru Ru Ru N N N N N N N N N N N N N Ti Ti Ti Ti Ti Ti Ti Ti Ti Ti Ti Ti Ti N N N N N N N N N N N N N Ti Ti Ti Ti Ti Ti Ti Ti Ti Ti Ti Ti Ti N N N N N N N N N N N N N Ru Ru Ru Ru Ru Ru Ru Ru Ru Ru Ru Ru Ru Ru Ru Ru Ru Ru Ru Ru Ru Ru Ru Ru Ru Ru Ru Ru Ru Ru Ru Ru Ru Ru Ru Ru Ru Ru Ru Ru Ru Ru Ru Ru Ru Ru Ru Ru Ru Ru Ru Ru Ru Ru Ru Ru Ru Ru Ru Ru Ru Ru Ru Ru Ru Ru Ru Ru Ru Ru Ru Ru Ru Ru Ru Ru Ru Ru Al", "lowest_form_A": [[7.05, 2.64, 17.57], [9.14, 0.45, 17.53], [-0.86, 3.33, 17.61], [5.87, 7.68, 17.61], [1.25, 1.21, 17.66], [2.05, 4.12, 17.53], [-2.89, 5.52, 17.57], [-2.04, 8.42, 17.53], [4.15, 1.97, 17.61], [5.0, 4.84, 17.57], [-0.01, 6.27, 17.53], [0.85, 9.13, 17.53], [2.9, 6.96, 17.53], [8.69, 2.13, 18.5], [5.36, 9.35, 18.65], [0.83, 2.95, 18.65], [-3.27, 7.19, 18.5], [2.96, 0.7, 18.65], [3.74, 3.67, 18.5], [-1.24, 5.04, 18.5], [-0.4, 7.94, 18.65], [5.81, 1.44, 18.5], [6.66, 4.33, 18.43], [1.65, 5.78, 18.65], [2.5, 8.64, 18.65], [4.58, 6.51, 18.5], [-4.25, 8.99, 20.37], [-0.08, 2.08, 20.37], [-1.44, 4.42, 20.41], [-2.9, 6.71, 20.42], [-1.46, 8.97, 20.31], [2.67, 1.92, 20.37], [1.29, 4.35, 20.31], [-0.12, 6.71, 20.39], [1.29, 9.0, 20.39], [5.38, 1.93, 20.41], [3.97, 4.24, 20.42], [2.57, 6.64, 20.39], [3.92, 9.04, 20.31], [8.09, 2.05, 20.42], [6.66, 4.33, 20.43], [5.22, 6.63, 20.41], [-3.31, 7.27, 11.55], [-1.23, 5.11, 11.49], [-0.37, 8.0, 11.43], [0.87, 2.93, 11.63], [1.66, 5.84, 11.47], [2.5, 8.68, 11.52], [2.94, 0.74, 11.61], [3.74, 3.68, 11.48], [4.57, 6.55, 11.49], [10.8, 0.06, 11.64], [5.88, 1.51, 11.42], [6.71, 4.28, 11.36], [8.75, 2.22, 11.58], [6.22, 6.02, 12.39], [8.37, 3.91, 12.51], [-1.65, 6.81, 12.55], [-0.39, 1.75, 12.51], [0.44, 4.63, 12.54], [1.26, 7.48, 12.58], [-3.75, 8.94, 12.51], [2.54, 2.42, 12.51], [3.35, 5.32, 12.53], [4.15, 8.21, 12.54], [4.63, 0.29, 12.54], [5.42, 3.18, 12.5], [7.54, 1.0, 12.55], [-2.9, 5.55, 13.8], [-0.82, 3.4, 13.86], [0.01, 6.28, 13.82], [1.26, 1.24, 13.88], [2.09, 4.12, 13.84], [2.93, 7.0, 13.83], [-2.06, 8.45, 13.84], [4.18, 1.97, 13.82], [5.02, 4.84, 13.79], [5.84, 7.71, 13.84], [0.84, 9.17, 13.82], [7.08, 2.68, 13.83], [9.16, 0.51, 13.87], [6.67, 4.36, 14.99], [8.74, 2.19, 15.05], [-1.21, 5.08, 15.04], [5.41, 9.39, 15.07], [0.84, 2.92, 15.07], [1.68, 5.82, 15.04], [-3.32, 7.23, 15.03], [2.93, 0.75, 15.06], [3.75, 3.63, 15.04], [4.58, 6.52, 15.02], [-0.39, 7.94, 15.04], [5.82, 1.46, 15.04], [2.48, 8.67, 15.04], [8.33, 3.87, 16.21], [-0.4, 1.7, 16.28], [0.43, 4.59, 16.26], [-3.74, 8.92, 16.28], [2.5, 2.41, 16.28], [3.33, 5.3, 16.23], [-1.66, 6.76, 16.24], [4.58, 0.26, 16.25], [5.41, 3.15, 16.21], [6.25, 6.04, 16.21], [1.25, 7.46, 16.26], [7.5, 0.98, 16.24], [4.17, 8.18, 16.25], [-0.11, 0.42, 1.21], [-1.44, 2.77, 1.24], [-2.82, 5.1, 1.25], [-4.18, 7.45, 1.24], [2.59, 0.41, 1.21], [1.25, 2.76, 1.21], [-0.09, 5.1, 1.23], [-1.46, 7.44, 1.22], [5.29, 0.4, 1.23], [3.95, 2.74, 1.24], [2.6, 5.09, 1.21], [1.25, 7.44, 1.22], [8.01, 0.42, 1.22], [6.66, 2.76, 1.26], [5.3, 5.09, 1.26], [3.94, 7.45, 1.22], [3.94, 8.99, 3.34], [8.0, 1.97, 3.36], [6.65, 4.3, 3.38], [5.29, 6.64, 3.35], [-4.17, 8.99, 3.36], [-0.11, 1.97, 3.36], [-1.47, 4.31, 3.37], [-2.82, 6.64, 3.37], [-1.47, 8.98, 3.35], [2.59, 1.96, 3.36], [1.24, 4.3, 3.35], [-0.12, 6.65, 3.35], [1.24, 8.99, 3.36], [5.3, 1.96, 3.38], [3.95, 4.29, 3.37], [2.59, 6.64, 3.36], [7.99, 0.37, 5.5], [6.64, 2.73, 5.54], [5.29, 5.07, 5.52], [3.94, 7.41, 5.52], [-0.11, 0.38, 5.5], [-1.48, 2.72, 5.5], [-2.82, 5.06, 5.52], [-4.18, 7.41, 5.5], [2.59, 0.39, 5.5], [1.22, 2.73, 5.5], [-0.13, 5.06, 5.53], [-1.47, 7.41, 5.53], [5.29, 0.38, 5.52], [3.93, 2.73, 5.52], [2.58, 5.07, 5.52], [1.24, 7.41, 5.53], [3.95, 8.96, 7.6], [7.96, 1.92, 7.63], [6.61, 4.29, 7.65], [5.28, 6.59, 7.64], [-4.17, 8.96, 7.6], [-0.13, 1.92, 7.6], [-1.5, 4.26, 7.66], [-2.84, 6.59, 7.66], [-1.46, 8.96, 7.63], [2.57, 1.93, 7.6], [1.23, 4.27, 7.62], [-0.12, 6.61, 7.65], [1.23, 8.95, 7.66], [5.31, 1.95, 7.68], [3.97, 4.28, 7.65], [2.59, 6.6, 7.67], [8.04, 0.21, 9.69], [4.01, 7.34, 9.71], [-0.09, 0.31, 9.66], [-1.53, 2.6, 9.68], [-2.79, 5.02, 9.82], [-4.08, 7.42, 9.71], [2.61, 0.43, 9.65], [1.16, 2.72, 9.66], [-0.19, 5.02, 9.69], [-1.44, 7.41, 9.69], [5.29, 0.34, 9.77], [3.84, 2.77, 9.72], [2.49, 5.06, 9.73], [1.22, 7.36, 9.73], [6.57, 2.8, 9.94]], "top_of_the_easiest_route_A": [[7.05, 2.64, 17.57], [9.14, 0.45, 17.53], [-0.86, 3.33, 17.61], [5.87, 7.68, 17.61], [1.25, 1.21, 17.66], [2.05, 4.12, 17.53], [-2.89, 5.52, 17.57], [-2.04, 8.42, 17.53], [4.15, 1.97, 17.61], [5.0, 4.84, 17.57], [-0.01, 6.27, 17.53], [0.85, 9.13, 17.53], [2.9, 6.96, 17.53], [8.69, 2.13, 18.5], [5.36, 9.35, 18.65], [0.83, 2.95, 18.65], [-3.27, 7.19, 18.5], [2.96, 0.7, 18.65], [3.74, 3.67, 18.5], [-1.24, 5.04, 18.5], [-0.4, 7.94, 18.65], [5.81, 1.44, 18.5], [6.66, 4.33, 18.43], [1.65, 5.78, 18.65], [2.5, 8.64, 18.65], [4.58, 6.51, 18.5], [-4.25, 8.99, 20.37], [-0.08, 2.08, 20.37], [-1.44, 4.42, 20.41], [-2.9, 6.71, 20.42], [-1.46, 8.97, 20.31], [2.67, 1.92, 20.37], [1.29, 4.35, 20.31], [-0.12, 6.71, 20.39], [1.29, 9.0, 20.39], [5.38, 1.93, 20.41], [3.97, 4.24, 20.42], [2.57, 6.64, 20.39], [3.92, 9.04, 20.31], [8.09, 2.05, 20.42], [6.66, 4.33, 20.43], [5.22, 6.63, 20.41], [-3.33, 7.26, 11.59], [-1.21, 5.12, 11.52], [-0.42, 7.98, 11.47], [0.89, 2.94, 11.63], [1.74, 5.81, 11.59], [2.57, 8.68, 11.52], [2.93, 0.72, 11.62], [3.78, 3.65, 11.5], [4.56, 6.56, 11.46], [10.79, 0.03, 11.64], [5.86, 1.45, 11.46], [6.69, 4.36, 11.38], [8.8, 2.21, 11.6], [6.24, 6.05, 12.49], [8.37, 3.92, 12.49], [-1.65, 6.8, 12.56], [-0.36, 1.74, 12.52], [0.46, 4.63, 12.55], [1.26, 7.51, 12.48], [-3.76, 8.93, 12.52], [2.55, 2.42, 12.49], [3.36, 5.29, 12.52], [4.16, 8.22, 12.65], [4.61, 0.26, 12.57], [5.46, 3.12, 12.5], [7.54, 1.0, 12.51], [-2.9, 5.55, 13.82], [-0.82, 3.4, 13.85], [0.02, 6.28, 13.83], [1.27, 1.23, 13.89], [2.1, 4.11, 13.86], [2.93, 6.99, 13.84], [-2.06, 8.44, 13.86], [4.18, 1.96, 13.84], [5.02, 4.83, 13.8], [5.85, 7.7, 13.86], [0.85, 9.16, 13.82], [7.08, 2.67, 13.81], [9.17, 0.51, 13.87], [6.67, 4.35, 15.0], [8.74, 2.18, 15.04], [-1.22, 5.07, 15.05], [5.43, 9.39, 15.09], [0.85, 2.92, 15.08], [1.69, 5.83, 15.04], [-3.32, 7.24, 15.04], [2.93, 0.75, 15.07], [3.76, 3.63, 15.04], [4.58, 6.51, 15.05], [-0.39, 7.94, 15.04], [5.83, 1.45, 15.04], [2.48, 8.67, 15.05], [8.34, 3.86, 16.22], [-0.4, 1.7, 16.29], [0.43, 4.58, 16.25], [-3.74, 8.92, 16.29], [2.5, 2.41, 16.28], [3.33, 5.3, 16.24], [-1.65, 6.75, 16.24], [4.59, 0.26, 16.26], [5.42, 3.14, 16.21], [6.25, 6.02, 16.22], [1.25, 7.46, 16.27], [7.5, 0.98, 16.24], [4.17, 8.18, 16.26], [-0.11, 0.43, 1.21], [-1.45, 2.77, 1.24], [-2.82, 5.1, 1.25], [-4.18, 7.46, 1.24], [2.59, 0.41, 1.21], [1.26, 2.76, 1.21], [-0.09, 5.1, 1.22], [-1.47, 7.45, 1.21], [5.29, 0.41, 1.22], [3.94, 2.74, 1.24], [2.59, 5.1, 1.22], [1.24, 7.44, 1.21], [8.01, 0.42, 1.21], [6.65, 2.77, 1.25], [5.3, 5.09, 1.25], [3.94, 7.46, 1.23], [3.93, 9.01, 3.34], [7.99, 1.97, 3.34], [6.64, 4.31, 3.36], [5.29, 6.64, 3.36], [-4.18, 8.99, 3.37], [-0.11, 1.98, 3.35], [-1.48, 4.32, 3.35], [-2.82, 6.65, 3.35], [-1.47, 8.99, 3.35], [2.59, 1.96, 3.37], [1.24, 4.31, 3.35], [-0.12, 6.65, 3.35], [1.23, 9.0, 3.34], [5.3, 1.97, 3.36], [3.94, 4.3, 3.36], [2.59, 6.65, 3.34], [7.97, 0.39, 5.5], [6.62, 2.74, 5.51], [5.27, 5.08, 5.52], [3.97, 7.44, 5.46], [-0.12, 0.4, 5.49], [-1.48, 2.72, 5.48], [-2.85, 5.08, 5.5], [-4.17, 7.42, 5.49], [2.58, 0.4, 5.51], [1.22, 2.75, 5.5], [-0.14, 5.07, 5.52], [-1.47, 7.42, 5.5], [5.28, 0.39, 5.52], [3.92, 2.75, 5.52], [2.58, 5.08, 5.51], [1.22, 7.42, 5.5], [3.92, 8.96, 7.59], [7.94, 1.93, 7.6], [6.58, 4.29, 7.67], [5.28, 6.62, 7.66], [-4.18, 8.96, 7.6], [-0.14, 1.94, 7.59], [-1.56, 4.23, 7.6], [-2.81, 6.6, 7.6], [-1.49, 8.96, 7.62], [2.56, 1.96, 7.62], [1.21, 4.31, 7.64], [-0.1, 6.61, 7.66], [1.19, 8.92, 7.65], [5.27, 1.94, 7.65], [3.89, 4.34, 7.7], [2.63, 6.66, 7.53], [7.92, 0.23, 9.69], [6.56, 2.66, 9.75], [5.25, 5.13, 9.92], [-0.07, 0.34, 9.65], [-1.58, 2.55, 9.67], [-2.9, 4.97, 9.72], [-3.96, 7.42, 9.68], [2.58, 0.43, 9.66], [1.13, 2.75, 9.66], [-0.4, 4.91, 9.68], [-1.34, 7.43, 9.71], [5.23, 0.43, 9.73], [3.86, 2.76, 9.7], [1.7, 6.1, 9.66], [4.0, 7.44, 9.83]]}, "run_times": ["search for forms and paths on the learned potential PET-MAD, 16 runs (95 to 187 atoms): 2 to 2,809 s each on 8 vCPUs (AMD EPYC, Intel Xeon).", "search for forms and paths on the learned potential PET-MAD, 2 runs (186 to 188 atoms): 5,955 to 14,599 s each on 16 vCPUs (AMD EPYC).", "force constants on the learned potential PET-MAD, from which DFT's optimiser starts, 11 runs (186 to 187 atoms): 56 to 485 s each on 8 vCPUs (AMD EPYC, Intel Xeon).", "r²SCAN relaxations of forms, paths and saddles in the DFT code, 13 runs (186 to 187 atoms): 22 to 275 s each on one H100.", "r²SCAN single point, with a search for lower electronic states, in the DFT code, 9 runs (186 to 187 atoms): 50 to 70 s each on one H100.", "PBEsol stresses of the perfect crystal, for its lattice, in the DFT code (2 atoms): 13 s on 16 vCPUs (AMD EPYC).", "PBEsol single point, with a search for lower electronic states, in the DFT code, 4 runs (186 to 187 atoms): 31 to 43 s each on one H100.", "RPBE stresses of the perfect crystal, for its lattice, in the DFT code (2 atoms): 13 s on 16 vCPUs (AMD EPYC).", "RPBE single point, with a search for lower electronic states, in the DFT code, 4 runs (186 to 187 atoms): 31 to 37 s each on one H100.", "r²SCAN single point, with a search for lower electronic states, in the DFT code (187 atoms): 47 s on one H200.", "PBEsol single point, with a search for lower electronic states, in the DFT code (187 atoms): 29 s on one H200.", "RPBE single point, with a search for lower electronic states, in the DFT code (187 atoms): 29 s on one H200.", "r²SCAN relaxations of forms, paths and saddles in the DFT code, 12 runs (95 to 96 atoms): 155 to 854 s each on 8 vCPUs (AMD EPYC 9755).", "r²SCAN single point, with a search for lower electronic states, in the DFT code, 7 runs (95 to 96 atoms): 584 to 1,458 s each on 8 vCPUs (AMD EPYC, AMD EPYC 9755, Intel Xeon 6975P-C).", "PBEsol single point, with a search for lower electronic states, in the DFT code, 5 runs (95 to 96 atoms): 327 to 696 s each on 8 vCPUs (AMD EPYC, AMD EPYC 9755).", "RPBE single point, with a search for lower electronic states, in the DFT code, 5 runs (95 to 96 atoms): 338 to 792 s each on 8 vCPUs (AMD EPYC, AMD EPYC 9755)."]}